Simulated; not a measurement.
{"material": "Pmmn Ag₃Sn(001) on Pbcn MgTe₂O₅(010)", "family": "metals on semiconductors and insulators", "design": {"substrate": "MgTe2O5", "film": "Ag3Sn", "fit": 1}, "method": "One abrupt interface between two stoichiometric slabs in vacuum, at 0 K, with the film strained to the substrate. Indices are on the axes of each space group's standard setting. Each crystal was relaxed beforehand in r²SCAN+rVV10 in VASP. The learned potential PET-MAD ranked its faces and endings, and with D3 chose the arrangement, and but for magnetic metals and some other magnets set the film's thinning and inner displacements and each slab's far face, which DFT holds as they are. r²SCAN+rVV10 in our DFT code (PAW, 480 eV, dipole correction) relaxed up to 6 Å on each side of the interface, and the same atoms of each slab alone, for up to three pairs of endings. The values are those of the pair with the highest work of separation less the cost of its two cuts, which is the potential's less what the bare slabs gain in DFT. Band edges are those of the unstrained bulk crystals in HSE06, plus any spin–orbit shift from r²SCAN in VASP, lined up by the atoms' potentials in each slab's middle, and followed to the interface along any field there.", "check_against_measurements": {"summary": "The barriers were compared with published measurements on 249 pairs, whatever face was measured and with a pair's two barriers related by its measured gap, and were 0.45 eV off for electrons and 0.53 for holes (root mean square), with the largest misses on wide gaps. Their differences between two substrates under one metal beat predicting none, though for electrons only narrowly without the gaps of over 5 eV, but those between two metals on one substrate didn't: they were 0.44 eV off against 0.38, though 70% of those measured at 0.2 eV or more had the right sign. The works were compared with those of 62 pairs, mostly from liquid drops on ceramics or glass and then raised by 28% (the median by which the solid metals' calculated surface energies exceed their liquids' measured surface tensions), and were 0.76 J/m² too high on average, most of all on nitrides, SiC and diamond, and their differences were worse than predicting none (1.04 against 0.54 J/m²). The dipole is unchecked. Where two metals' barriers were calculated to differ by 0.65 eV or more, the measured difference was typically a third of that, so a ranking of metals is the calculation's, and may not hold in real contacts. The 25 electron barriers that were calculated at 0.6 eV or less, with 1.5 eV or more for holes, were 0.5 eV too low on average. About a fifth of the library was added after this comparison: most of its magnets, ordered alloys and semimetals, every crystal of over 24 atoms, and those with Pr, Nd or a noble gas. Eleven electron barriers with those metals, seven of them Cr's, were then 0.77 eV off, or 0.43 without Cr on BN, which was 2.2 eV too low. Three more were stopped unfinished.", "properties": {"electron barrier": {"bar": "missed, with an error in a change of substrate of 0.63 eV, against a bar of 0.40 and 1.31 for predicting no change", "least_change_taken_as_resolved": "0.65 eV"}, "hole barrier": {"bar": "missed, with an error in a change of substrate of 0.80 eV, against a bar of 0.40 and 1.71 for predicting no change", "least_change_taken_as_resolved": "0.8 eV"}}, "failed": {"a barrier's change between two metals on one substrate": "an error of 0.44 eV, against a bar of 0.40 and 0.38 for predicting no change", "work of separation": "an error in a change of 1.04 J/m², against a bar of 0.45 and 0.54 for predicting no change"}}, "known_limit": "Against measurements of liquid metals on crystals with a gap, this method's works of separation did worse than predicting no change. They are those of ideal, clean faces, and can be many times the measured ones, above all on diamond, SiC and nitrides.", "warnings": ["Only those faces of MgTe₂O₅ that have small cells were tried, so it may have one of lower energy.", "Nothing tests how far the two crystals would react in time, or whether this interface could be grown. Other faces, endings or oxygen contents can give very different values."], "substrate": {"formula": "MgTe2O5", "space_group": "Pbcn", "lattice_lengths_A": [7.217, 10.587, 5.939], "face": "(010)", "cells_in_the_ending": 1, "outer_planes_before_relaxing": "MgO₃, Te₂ at 1.0 Å, O₂ at 1.6 Å, O₂ at 2.5 Å", "on_the_relaxed_bare_face": "each element's outermost atom lies at a depth of 0.0 Å for O, 0.4 Å for Mg and 1.0 Å for Te", "hse06_gap_eV": 3.27, "r2scan_rvv10_gap_without_spin_orbit_coupling_eV": 2.68, "spin_orbit_coupling_included": true, "bare_ionisation_energy_eV": 6.4, "bare_electron_affinity_eV": 3.12}, "film": {"formula": "Ag3Sn", "space_group": "Pmmn", "lattice_lengths_A": [4.764, 6.022, 5.165], "face": "(001)", "cells_in_the_ending": 1, "outer_planes_before_relaxing": "AgSn, Ag₂ at 0.9 Å, Ag₂ at 2.6 Å", "on_the_relaxed_bare_face": "each element's outermost atom lies at a depth of 0.0 Å for Sn and 0.2 Å for Ag", "note": "The lattice lengths are the unstrained crystal's, and the bare levels the strained film's.", "bare_work_function_eV": 4.41}, "fit": "3 cells of Ag₃Sn(001) on 2 of MgTe₂O₅(010), with [010] along [001], in 85.7 Å² and 200 atoms; the film is strained by +1.0% and −1.4% in the plane and +0.5% along its normal", "values": {"electron_barrier_eV": 1.44, "hole_barrier_eV": 1.83, "work_of_separation_J_per_m2": 0.51, "shortest_distance_across_A": 2.38, "interface_dipole_eV": -0.16}, "standard_errors": {}, "definitions": {"electron_barrier_eV": "The substrate's conduction edge less the Fermi level.", "hole_barrier_eV": "The Fermi level less the substrate's valence edge.", "work_of_separation_J_per_m2": "The energy to part the interface into two relaxed slabs, with the film still strained.", "shortest_distance_across_A": "The shortest distance between an atom of the substrate and one of the film.", "interface_dipole_eV": "How far joining raises the film's levels against the substrate's, from where a common vacuum level puts them."}, "search": ["the learned potential PET-MAD, with D3's dispersion, relaxed 32 placings, and has a work of separation of 0.52 J/m² for this one", "MgTe₂O₅ ends, before relaxing and in one cell of its face, in MgO₃, Te₂ at 1.0 Å, O₂ at 1.6 Å, O₂ at 2.5 Å", "Ag₃Sn ends, before relaxing and in one cell of its face, in AgSn, Ag₂ at 0.9 Å, Ag₂ at 2.6 Å"], "other_endings": [], "bonding": "shortest distance across 2.38 Å (Ag–O, the film's atom first); contacts within 1.17 times their covalent radii and 0.7 Å of both atoms' shortest: Ag–O 1.2 per nm² at 2.38 Å, Sn–Mg 2.3 per nm² at 2.94–2.97 Å", "structure": {"cell_A": [[5.939, 0.0, 0.0], [0.0, 14.434, 0.0], [0.0, 0.0, 50.4]], "symbols": "Mg O O O Te Te O O O O Te Te O O O Mg Mg O O O Te Te O O O O Te Te O O O Mg Mg O O O Te Te O O O O Te Te O O O Mg Mg O O O Te Te O O O O Te Te O O O Mg Mg O O O Te Te O O O O Te Te O O O Mg Mg O O O Te Te O O O O Te Te O O O Mg Mg O O O Te Te O O O O Te Te O O O Mg Mg O O O Te Te O O O O Te Te O O O Mg Sn Ag Ag Ag Ag Ag Ag Sn Sn Ag Ag Ag Ag Ag Ag Sn Sn Ag Ag Ag Ag Ag Ag Sn Sn Ag Ag Ag Ag Ag Ag Sn Sn Ag Ag Ag Ag Ag Ag Sn Sn Ag Ag Ag Ag Ag Ag Sn Sn Ag Ag Ag Ag Ag Ag Sn Sn Ag Ag Ag Ag Ag Ag Sn Sn Ag Ag Ag Ag Ag Ag Sn", "substrate_atoms": 128, "positions_from_the_learned_potential_A": [[4.45, 0.01, 7.52], [1.48, 3.61, 7.22], [2.89, 6.09, 7.17], [0.07, 1.14, 7.17], [2.93, 4.53, 8.18], [0.04, 2.69, 8.18], [5.0, 5.82, 8.79], [3.91, 1.41, 8.79], [1.91, 4.99, 9.72], [1.05, 2.22, 9.72], [0.03, 6.26, 10.33], [2.94, 0.96, 10.33], [5.67, 4.67, 11.26], [3.24, 2.55, 11.27], [4.46, 0.01, 11.26], [1.48, 3.61, 11.32], [4.45, 3.61, 12.56], [1.48, 0.0, 12.61], [0.3, 2.53, 12.66], [2.67, 4.68, 12.66], [0.03, 0.96, 13.6], [2.94, 6.26, 13.6], [4.06, 2.23, 14.12], [4.85, 4.99, 14.12], [1.09, 1.38, 15.09], [1.88, 5.84, 15.09], [3.0, 2.65, 15.61], [5.9, 4.57, 15.61], [3.26, 1.07, 16.55], [5.64, 6.14, 16.55], [4.45, 3.61, 16.6], [1.48, 0.0, 16.65], [4.45, 0.0, 17.85], [1.48, 3.61, 17.9], [2.67, 6.14, 17.95], [0.3, 1.07, 17.95], [2.94, 4.57, 18.89], [0.03, 2.65, 18.89], [4.85, 5.84, 19.42], [4.06, 1.38, 19.42], [1.88, 4.99, 20.38], [1.09, 2.23, 20.38], [5.9, 6.26, 20.9], [3.0, 0.96, 20.9], [5.64, 4.68, 21.85], [3.26, 2.53, 21.85], [4.45, 0.0, 21.89], [1.48, 3.61, 21.95], [4.45, 3.61, 23.16], [1.48, 14.41, 23.26], [0.29, 2.55, 23.27], [2.68, 4.67, 23.27], [0.02, 0.96, 24.2], [2.95, 6.27, 24.19], [4.0, 2.27, 24.76], [4.91, 4.96, 24.75], [1.04, 1.37, 25.74], [1.94, 5.85, 25.73], [3.03, 2.66, 26.32], [5.91, 4.55, 26.28], [3.29, 1.02, 27.19], [5.65, 6.17, 27.19], [4.48, 3.6, 27.28], [1.57, 14.36, 27.01], [4.45, 7.22, 7.52], [1.48, 10.83, 7.22], [2.89, 13.31, 7.17], [0.07, 8.36, 7.17], [2.93, 11.75, 8.18], [0.04, 9.91, 8.18], [5.0, 13.04, 8.79], [3.91, 8.63, 8.79], [1.91, 12.21, 9.72], [1.05, 9.44, 9.72], [0.03, 13.47, 10.33], [2.94, 8.18, 10.33], [5.67, 11.89, 11.26], [3.24, 9.76, 11.27], [4.46, 7.22, 11.26], [1.48, 10.82, 11.32], [4.45, 10.83, 12.56], [1.48, 7.22, 12.61], [0.3, 9.75, 12.66], [2.67, 11.9, 12.66], [0.03, 8.18, 13.6], [2.94, 13.47, 13.6], [4.06, 9.45, 14.12], [4.85, 12.2, 14.12], [1.09, 8.59, 15.09], [1.88, 13.06, 15.09], [3.0, 9.87, 15.61], [5.9, 11.79, 15.61], [3.26, 8.29, 16.55], [5.64, 13.36, 16.55], [4.45, 10.83, 16.6], [1.48, 7.22, 16.65], [4.45, 7.22, 17.85], [1.48, 10.83, 17.9], [2.67, 13.36, 17.95], [0.3, 8.29, 17.95], [2.94, 11.79, 18.89], [0.03, 9.87, 18.89], [4.85, 13.06, 19.42], [4.06, 8.59, 19.42], [1.88, 12.2, 20.38], [1.09, 9.45, 20.38], [5.9, 13.47, 20.9], [3.0, 8.18, 20.9], [5.64, 11.9, 21.85], [3.26, 9.75, 21.85], [4.45, 7.22, 21.89], [1.48, 10.83, 21.95], [4.46, 10.82, 23.14], [1.49, 7.24, 23.26], [0.26, 9.76, 23.23], [2.71, 11.89, 23.23], [5.89, 8.19, 24.17], [3.02, 13.46, 24.17], [4.02, 9.44, 24.75], [4.9, 12.21, 24.75], [0.9, 8.67, 25.72], [2.06, 12.97, 25.71], [2.97, 9.9, 26.27], [5.94, 11.73, 26.27], [3.1, 8.33, 27.26], [5.83, 13.3, 27.28], [4.46, 10.82, 27.23], [1.41, 7.28, 27.03], [4.47, 8.32, 43.23], [1.51, 8.31, 43.01], [5.94, 5.91, 42.35], [3.02, 5.91, 42.35], [5.93, 8.31, 40.61], [3.02, 8.31, 40.6], [4.48, 5.9, 39.79], [1.51, 5.9, 39.73], [4.48, 8.31, 38.02], [1.51, 8.31, 37.99], [0.02, 5.9, 37.13], [2.99, 5.9, 37.13], [0.02, 8.31, 35.45], [2.99, 8.31, 35.45], [4.48, 5.9, 34.59], [1.51, 5.9, 34.56], [4.52, 8.33, 32.82], [1.56, 8.3, 32.76], [0.06, 5.92, 31.98], [3.09, 5.93, 32.0], [0.1, 8.3, 30.22], [3.03, 8.3, 30.1], [4.53, 5.91, 29.41], [1.6, 5.8, 29.59], [4.47, 13.13, 43.23], [1.51, 13.12, 43.01], [5.94, 10.72, 42.35], [3.02, 10.72, 42.35], [5.93, 13.12, 40.61], [3.02, 13.12, 40.6], [4.48, 10.72, 39.79], [1.51, 10.71, 39.73], [4.48, 13.12, 38.02], [1.51, 13.12, 37.99], [0.02, 10.72, 37.13], [2.99, 10.71, 37.13], [0.02, 13.12, 35.45], [2.99, 13.12, 35.45], [4.48, 10.72, 34.59], [1.51, 10.72, 34.56], [4.44, 13.1, 32.82], [1.45, 13.13, 32.76], [0.04, 10.73, 31.97], [2.97, 10.7, 31.97], [5.93, 13.14, 30.12], [2.93, 13.14, 30.23], [4.48, 10.72, 29.59], [1.5, 10.72, 29.43], [4.47, 3.51, 43.23], [1.51, 3.5, 43.01], [5.94, 1.1, 42.35], [3.02, 1.1, 42.35], [5.93, 3.5, 40.61], [3.02, 3.5, 40.6], [4.48, 1.09, 39.79], [1.51, 1.09, 39.73], [4.48, 3.5, 38.02], [1.51, 3.5, 37.99], [0.02, 1.09, 37.13], [2.99, 1.09, 37.13], [0.02, 3.5, 35.45], [2.99, 3.5, 35.45], [4.48, 1.09, 34.59], [1.51, 1.09, 34.56], [4.49, 3.51, 32.89], [1.51, 3.5, 32.81], [5.87, 1.08, 32.01], [2.97, 1.09, 32.01], [0.01, 3.53, 30.29], [3.03, 3.49, 30.31], [4.43, 1.1, 29.4], [1.44, 1.2, 29.64]], "relaxed_positions_A": [[4.45, 0.01, 7.52], [1.48, 3.61, 7.22], [2.89, 6.09, 7.17], [0.07, 1.14, 7.17], [2.93, 4.53, 8.18], [0.04, 2.69, 8.18], [5.0, 5.82, 8.79], [3.91, 1.41, 8.79], [1.91, 4.99, 9.72], [1.05, 2.22, 9.72], [0.03, 6.26, 10.33], [2.94, 0.96, 10.33], [5.67, 4.67, 11.26], [3.24, 2.55, 11.27], [4.46, 0.01, 11.26], [1.48, 3.61, 11.32], [4.45, 3.61, 12.56], [1.48, 0.0, 12.61], [0.3, 2.53, 12.66], [2.67, 4.68, 12.66], [0.03, 0.96, 13.6], [2.94, 6.26, 13.6], [4.06, 2.23, 14.12], [4.85, 4.99, 14.12], [1.09, 1.38, 15.09], [1.88, 5.84, 15.09], [3.0, 2.65, 15.61], [5.9, 4.57, 15.61], [3.26, 1.07, 16.55], [5.64, 6.14, 16.55], [4.45, 3.61, 16.6], [1.48, 0.0, 16.65], [4.45, 0.0, 17.85], [1.48, 3.61, 17.9], [2.67, 6.14, 17.95], [0.3, 1.07, 17.95], [2.94, 4.57, 18.89], [0.03, 2.65, 18.89], [4.85, 5.84, 19.42], [4.06, 1.38, 19.42], [1.88, 4.99, 20.38], [1.09, 2.23, 20.38], [5.9, 6.26, 20.9], [3.0, 0.96, 20.9], [5.64, 4.68, 21.85], [3.26, 2.53, 21.85], [4.45, 0.0, 21.89], [1.48, 3.61, 21.95], [4.45, 3.61, 23.18], [1.49, 14.41, 23.25], [0.3, 2.53, 23.26], [2.68, 4.68, 23.26], [0.04, 0.95, 24.19], [2.93, 6.26, 24.19], [4.02, 2.25, 24.76], [4.9, 4.95, 24.77], [1.05, 1.36, 25.71], [1.91, 5.84, 25.71], [3.04, 2.65, 26.31], [5.89, 4.54, 26.29], [3.28, 1.03, 27.2], [5.64, 6.14, 27.21], [4.47, 3.58, 27.28], [1.56, 14.36, 27.02], [4.45, 7.22, 7.52], [1.48, 10.83, 7.22], [2.89, 13.31, 7.17], [0.07, 8.36, 7.17], [2.93, 11.75, 8.18], [0.04, 9.91, 8.18], [5.0, 13.04, 8.79], [3.91, 8.63, 8.79], [1.91, 12.21, 9.72], [1.05, 9.44, 9.72], [0.03, 13.47, 10.33], [2.94, 8.18, 10.33], [5.67, 11.89, 11.26], [3.24, 9.76, 11.27], [4.46, 7.22, 11.26], [1.48, 10.82, 11.32], [4.45, 10.83, 12.56], [1.48, 7.22, 12.61], [0.3, 9.75, 12.66], [2.67, 11.9, 12.66], [0.03, 8.18, 13.6], [2.94, 13.47, 13.6], [4.06, 9.45, 14.12], [4.85, 12.2, 14.12], [1.09, 8.59, 15.09], [1.88, 13.06, 15.09], [3.0, 9.87, 15.61], [5.9, 11.79, 15.61], [3.26, 8.29, 16.55], [5.64, 13.36, 16.55], [4.45, 10.83, 16.6], [1.48, 7.22, 16.65], [4.45, 7.22, 17.85], [1.48, 10.83, 17.9], [2.67, 13.36, 17.95], [0.3, 8.29, 17.95], [2.94, 11.79, 18.89], [0.03, 9.87, 18.89], [4.85, 13.06, 19.42], [4.06, 8.59, 19.42], [1.88, 12.2, 20.38], [1.09, 9.45, 20.38], [5.9, 13.47, 20.9], [3.0, 8.18, 20.9], [5.64, 11.9, 21.85], [3.26, 9.75, 21.85], [4.45, 7.22, 21.89], [1.48, 10.83, 21.95], [4.46, 10.82, 23.15], [1.49, 7.24, 23.25], [0.27, 9.75, 23.23], [2.71, 11.9, 23.21], [5.88, 8.19, 24.18], [3.03, 13.46, 24.18], [4.04, 9.44, 24.74], [4.87, 12.2, 24.74], [0.88, 8.65, 25.72], [2.07, 12.98, 25.71], [2.98, 9.89, 26.25], [5.92, 11.73, 26.26], [3.12, 8.3, 27.18], [5.8, 13.31, 27.2], [4.45, 10.81, 27.21], [1.41, 7.27, 27.04], [4.48, 8.34, 43.28], [1.51, 8.33, 43.06], [5.94, 5.93, 42.4], [3.02, 5.93, 42.39], [5.93, 8.33, 40.65], [3.02, 8.33, 40.65], [4.48, 5.92, 39.84], [1.51, 5.92, 39.77], [4.48, 8.33, 38.06], [1.51, 8.33, 38.03], [0.02, 5.92, 37.18], [3.0, 5.92, 37.18], [0.03, 8.33, 35.49], [2.99, 8.33, 35.49], [4.48, 5.92, 34.63], [1.51, 5.92, 34.6], [4.52, 8.35, 32.84], [1.55, 8.33, 32.86], [0.05, 5.94, 32.01], [3.08, 5.94, 32.04], [0.12, 8.34, 30.28], [3.02, 8.34, 30.27], [4.53, 5.95, 29.46], [1.6, 5.85, 29.65], [4.48, 13.15, 43.28], [1.51, 13.14, 43.06], [5.94, 10.74, 42.4], [3.02, 10.74, 42.39], [5.93, 13.14, 40.65], [3.02, 13.14, 40.65], [4.48, 10.74, 39.84], [1.51, 10.73, 39.77], [4.48, 13.14, 38.06], [1.51, 13.14, 38.03], [0.02, 10.74, 37.18], [3.0, 10.73, 37.18], [0.03, 13.14, 35.49], [2.99, 13.14, 35.49], [4.48, 10.74, 34.63], [1.51, 10.74, 34.6], [4.44, 13.11, 32.85], [1.47, 13.14, 32.86], [0.05, 10.74, 31.96], [2.96, 10.73, 31.96], [5.94, 13.14, 30.28], [2.9, 13.14, 30.29], [4.48, 10.74, 29.59], [1.5, 10.74, 29.37], [4.48, 3.53, 43.28], [1.51, 3.52, 43.06], [5.94, 1.12, 42.4], [3.02, 1.12, 42.39], [5.93, 3.52, 40.65], [3.02, 3.52, 40.65], [4.48, 1.11, 39.84], [1.51, 1.11, 39.77], [4.48, 3.52, 38.06], [1.51, 3.52, 38.03], [0.02, 1.11, 37.18], [3.0, 1.11, 37.18], [0.03, 3.52, 35.49], [2.99, 3.52, 35.49], [4.48, 1.11, 34.63], [1.51, 1.11, 34.6], [4.48, 3.52, 32.89], [1.51, 3.52, 32.88], [5.88, 1.1, 32.04], [2.97, 1.1, 32.02], [0.03, 3.55, 30.34], [3.0, 3.5, 30.35], [4.43, 1.1, 29.46], [1.42, 1.19, 29.67]], "largest_force_eV_per_A": 0.039}, "run_times": ["structure search with the learned potential PET-MAD and D3 (200 atoms): 358 s on 16 vCPUs (Intel Xeon).", "r²SCAN+rVV10 potentials and edges of a bulk crystal in our DFT code (32 atoms): 8 s on 16 vCPUs (AMD EPYC).", "HSE06 band edges of a bulk crystal in our DFT code (32 atoms): 12 s on 60 vCPUs (AMD EPYC).", "r²SCAN+rVV10 relaxation of a slab in our DFT code, 3 runs (72 to 200 atoms): 198 to 2,040 s each on 16 vCPUs (AMD EPYC, Intel Xeon).", "r²SCAN+rVV10 single point of a slab in our DFT code, 3 runs (72 to 200 atoms): 93 to 617 s each on 16 vCPUs (AMD EPYC)."]}